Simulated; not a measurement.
{"formula": "LuCuZrS4", "space_group": "Imma", "property": "Bader charges", "method": {"name": "r²SCAN, with Bader's analysis of the density", "program": "our DFT code", "known_error": "In our tests on over 100 crystals, our DFT code's and VASP's mean charges of an element differed by 0.01 e in the median, and by about 0.3 e at most, in perchlorates, where our DFT code's match a calculation with all the electrons."}, "notes": ["A Bader charge is not an oxidation state: in a salt it's usually smaller, and in an alloy it also counts how the atoms share the space.", "Our own script averages the atoms' charges, and gives any maximum of the density on a bond between two like atoms of a non-metal or metalloid to those atoms.", "The remaining notes are on the crystal's structure and ground state.", "r²SCAN puts Cu's and Ag's filled d levels too high, so such a compound's gap is typically 0.6 to 1.1 eV too narrow, and can close."], "values": {"mean_charges_e": {"Lu": 1.96, "Cu": 0.63, "Zr": 2.17, "S": -1.19}, "mean_basin_volumes_Å3": {"Lu": 13.4, "Cu": 14.6, "Zr": 12.6, "S": 26.8}}, "structure": {"cell": {"a": 7.436, "b": 7.505, "c": 10.585}, "sites": [["Lu", "4a", 0, 0, 0], ["Cu", "4e", 0, 0.25, 0.6223], ["Zr", "4c", 0.25, 0.25, 0.25], ["S", "8h", 0, 0.0088, 0.2523], ["S", "8i", 0.2495, 0.25, 0.4919]], "relaxed_in": "r²SCAN", "starting_structure": "a guess, made by putting other elements into another crystal's structure, and relaxing or resizing it with learned potentials"}, "ground_state": {"method": "r²SCAN", "program": "our DFT code", "energy_above_hull_meV_per_atom": 0, "magnetic_order": "none"}, "run_times": {"this_property": ["Our DFT code, r²SCAN single point with Bader charges (14 atoms, 300 k-points): 17 s on 16 vCPUs (Intel Xeon)."]}}